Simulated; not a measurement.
{"material": "P4₂/mnm GeO₂(100) on P-4m2 Si₃Ge(210) [diamond structure (310)]", "family": "junctions of semiconductors and insulators", "design": {"substrate": "Si3Ge", "film": "GeO2", "fit": 1}, "method": "One abrupt interface between two stoichiometric slabs in vacuum, at 0 K, with the film strained to the substrate. Indices are on the axes of each space group's standard setting. Each crystal was relaxed beforehand in r²SCAN+rVV10 in VASP. The learned potential PET-MAD ranked its faces and endings, and with D3 chose the arrangement, and but for magnetic metals and some other magnets set the film's thinning and inner displacements and each slab's far face, which DFT holds as they are. r²SCAN+rVV10 in our DFT code (PAW, 480 eV, dipole correction) relaxed up to 6 Å on each side of the interface, and the same atoms of each slab alone, for up to three pairs of endings. The values are those of the pair with the highest work of separation less the cost of its two cuts, which is the potential's less what the bare slabs gain in DFT. Band edges are those of the unstrained bulk crystals in HSE06, plus any spin–orbit shift from r²SCAN in VASP, lined up by the atoms' potentials in each slab's middle, and followed to the interface along any field there.", "check_against_measurements": {"summary": "The valence offsets were compared with published measurements on 103 pairs, whatever face was measured, and the conduction offsets on 40, many of them derived from measured gaps. They were 0.91 and 0.93 eV off (root mean square). Half of the valence offsets were within 0.38 eV, but 19 missed by over 1 eV, and the worst by 3.9 eV. Sorted afterwards, those with a face that is said to be made neutral by a partly filled plane, or with a warning of a field, did no better than predicting no change, and those with a gap of over 6 eV were about 1.2 eV off. The work and the dipole are unchecked. About a fifth of the library was added after this comparison: most of its magnets, ordered alloys and semimetals, every crystal of over 24 atoms, and those with Pr, Nd or a noble gas.", "properties": {"valence offset": {"bar": "missed, with a mean error in a change of 0.92 eV, against a bar of 0.35 and 1.76 for predicting no change", "least_change_taken_as_resolved": "0.95 eV"}, "conduction offset": {"bar": "missed, with a mean error in a change of 0.70 eV, against a bar of 0.35 and 1.42 for predicting no change", "least_change_taken_as_resolved": "0.95 eV"}}}, "warnings": ["Under this face, Si₃Ge's ordered cell has planes with unlike shares of Si and Ge, where a random alloy's are alike. So its bare levels and the values belong to this ordering and ending, and needn't be the alloy's.", "Si₃Ge is a small ordered cell, which stands for a crystal whose mixed atoms are usually disordered. Its gap and band edges may differ from a random one's by a few tenths of an eV.", "Nothing tests how far the two crystals would react in time, or whether this interface could be grown. Other faces, endings or oxygen contents can give very different values."], "caution": "Some of these results are doubtful; see the notes after them.", "substrate": {"formula": "Si3Ge", "space_group": "P-4m2", "lattice_lengths_A": [3.868, 3.868, 5.496], "face": "(210)", "cells_in_the_ending": 1, "outer_planes_before_relaxing": "Si, SiGe at 0.9 Å, Si₂ at 1.7 Å, SiGe at 2.6 Å (the cut goes through a plane of Si₂, and leaves it partly filled, with Si)", "on_the_relaxed_bare_face": "each element's outermost atom lies at a depth of 0.0 Å for Si and 1.1 Å for Ge", "hse06_gap_eV": 0.82, "r2scan_rvv10_gap_without_spin_orbit_coupling_eV": 0.47, "spin_orbit_coupling_included": true, "bare_ionisation_energy_eV": 5.1, "bare_electron_affinity_eV": 4.27}, "film": {"formula": "GeO2", "space_group": "P4_2/mnm", "lattice_lengths_A": [4.4, 4.4, 2.875], "face": "(100)", "cells_in_the_ending": 1, "outer_planes_before_relaxing": "O, Ge at 0.9 Å, O at 1.7 Å, O at 2.2 Å", "on_the_relaxed_bare_face": "each element's outermost atom lies at a depth of 0.0 Å for O and 1.0 Å for Ge", "note": "The lattice lengths are the unstrained crystal's, and the bare levels the strained film's.", "hse06_gap_eV": 3.75, "r2scan_rvv10_gap_without_spin_orbit_coupling_eV": 2.51, "spin_orbit_coupling_included": true, "bare_ionisation_energy_eV": 9.64, "bare_electron_affinity_eV": 5.89}, "fit": "4 cells of GeO₂(100) on 1 of Si₃Ge(210), with [001] along [001], in 47.5 Å² and 154 atoms; the film is strained by −1.7% and −4.4% in the plane and +3.3% along its normal", "values": {"valence_offset_eV": -3.88, "conduction_offset_eV": -0.95, "work_of_separation_J_per_m2": 0.77, "shortest_distance_across_A": 1.75, "interface_dipole_eV": 0.67, "alignment": "a broken gap (type III), with the lower conduction edge in GeO₂ and the higher valence edge in Si₃Ge"}, "standard_errors": {"valence_offset_eV": 0.2, "conduction_offset_eV": 0.2, "interface_dipole_eV": 0.2}, "definitions": {"valence_offset_eV": "The film's valence edge less the substrate's.", "conduction_offset_eV": "The film's conduction edge less the substrate's.", "work_of_separation_J_per_m2": "The energy to part the interface into two relaxed slabs, with the film still strained.", "shortest_distance_across_A": "The shortest distance between an atom of the substrate and one of the film.", "interface_dipole_eV": "How far joining raises the film's levels against the substrate's, from where a common vacuum level puts them.", "standard_errors": "Rough allowances for tied endings, a field in a slab, charge in r²SCAN's bands or a semimetal's gap on the k-mesh. They aren't statistical, and leave out the method's own error."}, "search": ["the learned potential PET-MAD, with D3's dispersion, relaxed 32 placings, and has a work of separation of 1.06 J/m² for this one", "Si₃Ge ends, before relaxing and in one cell of its face, in Si, SiGe at 0.9 Å, Si₂ at 1.7 Å, SiGe at 2.6 Å (the cut goes through a plane of Si₂, and leaves it partly filled, with Si)", "GeO₂ ends, before relaxing and in one cell of its face, in O, Ge at 0.9 Å, O at 1.7 Å, O at 2.2 Å", "Si₃Ge's indices are on its ordered cell's axes, and its (210) is the (310) face of its parent diamond structure", "the far face of Si₃Ge, away from the interface, is capped with hydrogen, which the count of atoms includes"], "other_endings": [], "bonding": "shortest distance across 1.75 Å (O–Si, the film's atom first); contacts within 1.17 times their covalent radii and 0.7 Å of both atoms' shortest: O–Si 4.2 per nm² at 1.75–1.77 Å", "structure": {"cell_A": [[5.496, 0.0, 0.0], [0.0, 8.649, 0.0], [0.0, 0.0, 56.0]], "symbols": "Si Ge Si Si Si Ge Si Si Si Ge Si Si Si Ge Si Si Si Ge Si Si Si Ge Si Si Si Ge Si Si Si Ge Si Si Si Ge Si Si Si Ge Si Si Si Ge Si Si Si Ge Si Si Si Ge Si Si H H H H H H O Ge O O Ge O O Ge O O Ge O O Ge O O Ge O O Ge O O Ge O O Ge O O Ge O O Ge O O Ge O O Ge O O Ge O O Ge O O Ge O O Ge O O Ge O O Ge O O Ge O O Ge O O Ge O O Ge O O Ge O O Ge O O Ge O O Ge O O Ge O O Ge O O Ge O O Ge O O Ge O", "substrate_atoms": 58, "positions_from_the_learned_potential_A": [[2.99, 4.6, 7.86], [0.11, 1.83, 8.71], [1.39, 6.06, 8.76], [2.69, 7.75, 9.68], [4.09, 3.45, 9.59], [5.5, 5.16, 10.47], [1.4, 0.88, 10.48], [2.75, 2.6, 11.33], [4.1, 6.9, 11.35], [5.49, 0.0, 12.2], [1.41, 4.33, 12.2], [2.75, 6.05, 13.08], [4.08, 1.73, 13.06], [0.0, 3.46, 13.93], [1.4, 7.78, 13.93], [2.75, 0.86, 14.8], [4.09, 5.19, 14.8], [0.0, 6.92, 15.66], [1.4, 2.59, 15.66], [2.75, 4.32, 16.53], [4.09, 0.0, 16.53], [0.0, 1.73, 17.39], [1.4, 6.05, 17.39], [2.75, 7.78, 18.26], [4.09, 3.46, 18.26], [0.0, 5.19, 19.12], [1.4, 0.86, 19.12], [2.75, 2.59, 19.99], [4.09, 6.92, 19.99], [0.0, 0.0, 20.85], [1.4, 4.32, 20.85], [2.75, 6.05, 21.72], [4.09, 1.73, 21.72], [0.0, 3.46, 22.58], [1.4, 7.78, 22.58], [2.75, 0.86, 23.44], [4.09, 5.19, 23.44], [0.0, 6.92, 24.31], [1.4, 2.59, 24.31], [2.75, 4.33, 25.21], [4.09, 8.63, 25.16], [5.48, 1.71, 26.01], [1.35, 6.05, 26.07], [2.75, 7.77, 26.89], [4.11, 3.43, 26.94], [5.45, 5.21, 27.86], [1.44, 0.88, 27.72], [2.67, 2.71, 28.67], [3.68, 6.6, 28.72], [5.25, 8.56, 29.09], [1.79, 4.82, 29.39], [4.16, 1.73, 30.14], [4.03, 5.46, 7.22], [2.48, 3.71, 6.79], [4.93, 0.76, 7.87], [1.05, 2.55, 7.76], [0.54, 6.64, 7.68], [3.54, 8.23, 8.56], [2.22, 2.62, 49.21], [3.59, 2.06, 48.22], [2.22, 0.97, 47.48], [3.6, 3.2, 46.76], [2.22, 4.16, 45.98], [3.6, 0.73, 45.15], [2.22, 2.9, 44.54], [3.6, 2.0, 43.7], [2.22, 1.14, 42.84], [3.6, 3.3, 42.29], [2.22, 4.17, 41.43], [3.59, 0.71, 40.57], [2.22, 2.87, 40.01], [3.6, 2.0, 39.16], [2.22, 1.14, 38.29], [3.6, 3.3, 37.74], [2.22, 4.17, 36.88], [3.59, 0.75, 36.02], [2.22, 2.94, 35.35], [3.59, 2.0, 34.62], [2.2, 1.03, 33.79], [3.59, 3.04, 33.05], [2.34, 4.22, 32.4], [3.59, 0.67, 31.41], [2.22, 6.95, 49.21], [3.59, 6.39, 48.22], [2.22, 5.29, 47.48], [3.6, 7.52, 46.76], [2.22, 8.49, 45.98], [3.6, 5.05, 45.15], [2.22, 7.22, 44.54], [3.6, 6.33, 43.7], [2.22, 5.47, 42.84], [3.6, 7.63, 42.29], [2.22, 8.49, 41.43], [3.59, 5.03, 40.57], [2.22, 7.2, 40.01], [3.6, 6.33, 39.16], [2.22, 5.47, 38.29], [3.6, 7.63, 37.74], [2.22, 8.49, 36.88], [3.59, 5.04, 36.04], [2.23, 7.21, 35.35], [3.63, 6.24, 34.63], [2.23, 5.38, 33.74], [3.57, 7.46, 32.9], [2.19, 8.54, 32.42], [3.71, 4.76, 31.35], [4.97, 2.62, 49.21], [0.85, 2.06, 48.22], [4.97, 0.97, 47.48], [0.85, 3.2, 46.76], [4.97, 4.16, 45.98], [0.85, 0.73, 45.15], [4.97, 2.9, 44.54], [0.85, 2.0, 43.7], [4.97, 1.14, 42.84], [0.85, 3.3, 42.29], [4.97, 4.17, 41.43], [0.85, 0.71, 40.57], [4.97, 2.87, 40.01], [0.85, 2.0, 39.16], [4.97, 1.14, 38.29], [0.85, 3.3, 37.74], [4.97, 4.17, 36.88], [0.85, 0.75, 36.01], [4.97, 2.91, 35.37], [0.84, 2.02, 34.61], [4.98, 1.05, 33.75], [0.88, 3.16, 32.94], [4.97, 3.48, 31.7], [0.83, 0.37, 31.3], [4.97, 6.95, 49.21], [0.85, 6.39, 48.22], [4.97, 5.29, 47.48], [0.85, 7.52, 46.76], [4.97, 8.49, 45.98], [0.85, 5.05, 45.15], [4.97, 7.22, 44.54], [0.85, 6.33, 43.7], [4.97, 5.47, 42.84], [0.85, 7.63, 42.29], [4.97, 8.49, 41.43], [0.85, 5.03, 40.57], [4.97, 7.2, 40.01], [0.85, 6.33, 39.16], [4.97, 5.47, 38.29], [0.85, 7.63, 37.74], [4.97, 8.49, 36.88], [0.85, 5.05, 36.04], [4.96, 7.29, 35.41], [0.81, 6.27, 34.62], [4.97, 5.42, 33.8], [0.86, 7.43, 33.07], [4.99, 8.47, 32.45], [1.16, 4.61, 30.99]], "relaxed_positions_A": [[2.99, 4.6, 7.86], [0.11, 1.83, 8.71], [1.39, 6.06, 8.76], [2.69, 7.75, 9.68], [4.09, 3.45, 9.59], [5.5, 5.16, 10.47], [1.4, 0.88, 10.48], [2.75, 2.6, 11.33], [4.1, 6.9, 11.35], [5.49, 0.0, 12.2], [1.41, 4.33, 12.2], [2.75, 6.05, 13.08], [4.08, 1.73, 13.06], [0.0, 3.46, 13.93], [1.4, 7.78, 13.93], [2.75, 0.86, 14.8], [4.09, 5.19, 14.8], [0.0, 6.92, 15.66], [1.4, 2.59, 15.66], [2.75, 4.32, 16.53], [4.09, 0.0, 16.53], [0.0, 1.73, 17.39], [1.4, 6.05, 17.39], [2.75, 7.78, 18.26], [4.09, 3.46, 18.26], [0.0, 5.19, 19.12], [1.4, 0.86, 19.12], [2.75, 2.59, 19.99], [4.09, 6.92, 19.99], [0.0, 0.0, 20.85], [1.4, 4.32, 20.85], [2.75, 6.05, 21.72], [4.09, 1.73, 21.72], [0.0, 3.46, 22.58], [1.4, 7.78, 22.58], [2.75, 0.86, 23.44], [4.09, 5.19, 23.44], [0.0, 6.92, 24.31], [1.4, 2.59, 24.31], [2.73, 4.34, 25.21], [4.09, 8.62, 25.17], [5.51, 1.7, 26.03], [1.33, 6.08, 26.08], [2.8, 7.75, 26.93], [4.13, 3.44, 26.91], [5.39, 5.25, 27.87], [1.52, 0.87, 27.75], [2.67, 2.74, 28.65], [3.58, 6.57, 28.84], [4.98, 8.68, 28.57], [1.81, 4.84, 29.29], [4.35, 1.82, 29.95], [4.03, 5.46, 7.22], [2.48, 3.71, 6.79], [4.93, 0.76, 7.87], [1.05, 2.55, 7.76], [0.54, 6.64, 7.68], [3.54, 8.23, 8.56], [2.48, 2.71, 49.07], [3.85, 2.15, 48.08], [2.48, 1.06, 47.34], [3.85, 3.28, 46.62], [2.48, 4.25, 45.84], [3.85, 0.82, 45.01], [2.48, 2.98, 44.39], [3.85, 2.09, 43.56], [2.48, 1.23, 42.7], [3.85, 3.39, 42.15], [2.48, 4.26, 41.29], [3.85, 0.8, 40.43], [2.48, 2.96, 39.87], [3.85, 2.09, 39.01], [2.48, 1.23, 38.15], [3.85, 3.39, 37.6], [2.48, 4.26, 36.74], [3.85, 0.85, 35.92], [2.47, 3.02, 35.26], [3.85, 2.09, 34.47], [2.46, 1.11, 33.7], [3.84, 3.14, 32.95], [2.57, 4.29, 32.3], [3.88, 0.8, 31.33], [2.48, 7.04, 49.07], [3.85, 6.48, 48.08], [2.48, 5.38, 47.34], [3.85, 7.61, 46.62], [2.48, 8.57, 45.84], [3.85, 5.14, 45.01], [2.48, 7.31, 44.39], [3.85, 6.42, 43.56], [2.48, 5.55, 42.7], [3.85, 7.72, 42.15], [2.48, 8.58, 41.29], [3.85, 5.12, 40.43], [2.48, 7.28, 39.87], [3.85, 6.42, 39.01], [2.48, 5.55, 38.15], [3.85, 7.72, 37.6], [2.48, 8.58, 36.74], [3.85, 5.15, 35.93], [2.49, 7.3, 35.25], [3.89, 6.36, 34.47], [2.48, 5.47, 33.64], [3.84, 7.58, 32.82], [2.46, 8.65, 32.27], [3.93, 4.85, 31.27], [5.22, 2.71, 49.07], [1.1, 2.15, 48.08], [5.23, 1.06, 47.34], [1.1, 3.28, 46.62], [5.23, 4.25, 45.84], [1.1, 0.82, 45.01], [5.23, 2.98, 44.39], [1.1, 2.09, 43.56], [5.23, 1.23, 42.7], [1.1, 3.39, 42.15], [5.23, 4.26, 41.29], [1.1, 0.8, 40.43], [5.23, 2.96, 39.87], [1.1, 2.09, 39.01], [5.23, 1.23, 38.15], [1.1, 3.39, 37.6], [5.23, 4.26, 36.74], [1.11, 0.85, 35.92], [5.23, 2.99, 35.28], [1.1, 2.13, 34.45], [5.24, 1.13, 33.66], [1.14, 3.23, 32.88], [5.22, 3.58, 31.54], [1.1, 0.55, 31.23], [5.22, 7.04, 49.07], [1.1, 6.48, 48.08], [5.23, 5.38, 47.34], [1.1, 7.61, 46.62], [5.23, 8.57, 45.84], [1.1, 5.14, 45.01], [5.23, 7.31, 44.39], [1.1, 6.42, 43.56], [5.23, 5.55, 42.7], [1.1, 7.72, 42.15], [5.23, 8.58, 41.29], [1.1, 5.12, 40.43], [5.23, 7.28, 39.87], [1.1, 6.42, 39.01], [5.23, 5.55, 38.15], [1.1, 7.72, 37.6], [5.23, 8.58, 36.74], [1.11, 5.16, 35.93], [5.22, 7.37, 35.3], [1.07, 6.37, 34.47], [5.22, 5.5, 33.69], [1.12, 7.54, 32.95], [5.27, 8.59, 32.28], [1.3, 4.73, 30.97]], "largest_force_eV_per_A": 0.206}, "notes_on_the_results": {"warnings": ["Si₃Ge's bare levels, and so the dipole, are those of its partly filled plane, and may be far from a real surface's. So may the line-up, where the crystals hardly bond.", "In r²SCAN's narrower gaps the two crystals' bands overlap, so charge that passes between them may make the offsets too small."]}, "run_times": ["structure search with the learned potential PET-MAD and D3 (154 atoms): 520 s on 16 vCPUs (AMD EPYC).", "r²SCAN+rVV10 potentials and edges of a bulk crystal in our DFT code, 2 runs (4 to 6 atoms): 4 s each on 16 vCPUs (AMD EPYC).", "HSE06 band edges of a bulk crystal in our DFT code, 2 runs (4 to 6 atoms): 5 to 7 s each on 16 vCPUs (AMD EPYC).", "r²SCAN+rVV10 relaxation of a slab in our DFT code, 3 runs (58 to 154 atoms): 63 to 786 s each on 16 vCPUs (AMD EPYC).", "r²SCAN+rVV10 single point of a slab in our DFT code, 3 runs (58 to 154 atoms): 43 to 147 s each on 16 vCPUs (AMD EPYC)."]}